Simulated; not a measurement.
{"series": "Reactions with HF in the gas: protolysis, by its H–F, at a precursor's Br", "what_changes": "the precursor, which may be a fragment of one or the product of its earlier exchanges, and may never have been made", "about": "These values are gathered from the members' own records, and the series may have further members that aren't given here. A pair of members is compared in the methods that have both. The methods disagree on it if two put it in opposite orders, each by more than any stated margin, and it's otherwise too close to tell if one is within that margin. Signs are counted likewise. A percentage is null where the mean size is within the margin. Agreement between methods doesn't show that they're right.", "quantities": [{"quantity": "the reaction's enthalpy at 298 K, in kJ/mol", "methods_and_checks": ["Single points in def2-TZVPD in PySCF, on ωB97X-D3(BJ) structures (or in a few cases ωB97X-V's) that the learned potential OrbMol-v2 proposed, with harmonic thermal terms. Each is one reaction of free molecules in the gas, which was listed by rule, and the pair may react faster in another way. Against measurements on small molecules, ωB97M-V missed three of our five marks. Its reaction enthalpies are off by 7 kJ/mol on average (8%) in 27 cases with no transition metal, which passed, and by 20 (24%) in 14 with one, which missed. Its 16 rates of abstraction are off threefold on average, which passed. Its 12 other rates are off twentyfold, and their changes between like cases by 106%, which missed. The worst are its only two of transition metals: Ti(NMe2)4 with NH3 is ten million times too slow, for no known reason, and Fe(CO)4 with H2, which changes spin, 20,000 times too fast. Its 20 activation energies are off by 7 kJ/mol (42%), which missed. In that order CCSD(T), which lacks that Ti case, is off by 6%, 16%, elevenfold, eightfold and 21%. Four more cases have no calculated rate. Nearly all the rates are of silanes and germanes, and none is of Mo, W, Ru, Rh or Ir, nor of an exchange between centres, a silylation, an addition to an oxo or a transfer of O."], "members": [{"member": "BBr2F + HF → BBrF2 + HBr", "ωB97M-V": -78.6, "PW6B95-D3(BJ)": -77.5, "PBE0-D3(BJ)": -71.5, "r²SCAN-D4": -78.1}, {"member": "BBrF2 + HF → BF3 + HBr", "ωB97M-V": -78.9, "PW6B95-D3(BJ)": -80.4, "PBE0-D3(BJ)": -74.4, "r²SCAN-D4": -79.5}, {"member": "MoO2BrF + HF → MoO2F2 + HBr", "ωB97M-V": -0.8, "PW6B95-D3(BJ)": 6.9, "PBE0-D3(BJ)": 8.7, "r²SCAN-D4": -1.2}, {"member": "ScBr2F + HF → ScBrF2 + HBr", "ωB97M-V": -20.6, "PW6B95-D3(BJ)": -16.4, "PBE0-D3(BJ)": -13.6, "r²SCAN-D4": -20.1}, {"member": "ScBrF2 + HF → ScF3 + HBr", "ωB97M-V": -15.7, "PW6B95-D3(BJ)": -13.6, "PBE0-D3(BJ)": -10.2, "r²SCAN-D4": -15.8}, {"member": "SiBr2F2 + HF → SiBrF3 + HBr", "ωB97M-V": -63.4, "PW6B95-D3(BJ)": -61.5, "PBE0-D3(BJ)": -55.0, "r²SCAN-D4": -65.9}, {"member": "SiBr3F + HF → SiBr2F2 + HBr", "ωB97M-V": -61.0, "PW6B95-D3(BJ)": -57.6, "PBE0-D3(BJ)": -50.9, "r²SCAN-D4": -63.5}, {"member": "TaBr2F3 + HF → TaBrF4 + HBr", "note": "Its own record has doubts.", "ωB97M-V": -37.7, "PW6B95-D3(BJ)": -29.8, "PBE0-D3(BJ)": -27.8, "r²SCAN-D4": -37.6}, {"member": "TaBr3F2 + HF → TaBr2F3 + HBr", "ωB97M-V": -34.9, "PW6B95-D3(BJ)": -25.5, "PBE0-D3(BJ)": -23.8, "r²SCAN-D4": -34.6}, {"member": "TaBr4F + HF → TaBr3F2 + HBr", "ωB97M-V": -47.4, "PW6B95-D3(BJ)": -35.8, "PBE0-D3(BJ)": -32.9, "r²SCAN-D4": -47.3}, {"member": "TiBr3F + HF → TiBr2F2 + HBr", "ωB97M-V": -30.7, "PW6B95-D3(BJ)": -20.6, "PBE0-D3(BJ)": -19.9, "r²SCAN-D4": -28.0}, {"member": "WBr2F3 + HF → WBrF4 + HBr", "note": "Its own record has doubts.", "ωB97M-V": -12.0, "PW6B95-D3(BJ)": -3.0, "PBE0-D3(BJ)": 0.2, "r²SCAN-D4": -8.9}, {"member": "WBr3F2 + HF → WBr2F3 + HBr", "note": "Its own record has doubts.", "ωB97M-V": -8.1, "PW6B95-D3(BJ)": 2.5, "PBE0-D3(BJ)": 5.1, "r²SCAN-D4": -6.1}, {"member": "WBr4F + HF → WBr3F2 + HBr", "note": "Its own record has doubts.", "ωB97M-V": -21.2, "PW6B95-D3(BJ)": -8.3, "PBE0-D3(BJ)": -6.3, "r²SCAN-D4": -21.2}], "agreement": {"margin": 4.0, "all methods": {"on_each_member's_sign": {"agree": 11, "disagree": 1, "too_close_to_tell": 2}, "on_each_pair's_order": {"agree": 81, "disagree": 1, "too_close_to_tell": 9}}, "PW6B95-D3(BJ) against ωB97M-V": {"on_each_member's_sign": {"agree": 11, "disagree": 0, "too_close_to_tell": 3}, "on_each_pair's_order": {"agree": 83, "disagree": 1, "too_close_to_tell": 7}, "mean_difference": 6.46, "mean_absolute_difference_as_percent_of_the_mean_size": 18.3, "mean_absolute_difference_in_changes_between_members_as_percent_of_their_mean_size": 17.5}, "PBE0-D3(BJ) against ωB97M-V": {"on_each_member's_sign": {"agree": 11, "disagree": 1, "too_close_to_tell": 2}, "on_each_pair's_order": {"agree": 81, "disagree": 0, "too_close_to_tell": 10}, "mean_difference": 9.91, "mean_absolute_difference_as_percent_of_the_mean_size": 27.1, "mean_absolute_difference_in_changes_between_members_as_percent_of_their_mean_size": 12.4}, "r²SCAN-D4 against ωB97M-V": {"on_each_member's_sign": {"agree": 13, "disagree": 0, "too_close_to_tell": 1}, "on_each_pair's_order": {"agree": 85, "disagree": 0, "too_close_to_tell": 6}, "mean_difference": 0.229, "mean_absolute_difference_as_percent_of_the_mean_size": 3.0, "mean_absolute_difference_in_changes_between_members_as_percent_of_their_mean_size": 5.9}}}, {"quantity": "the enthalpy of the fastest path's highest saddle over the free reactants at 298 K, in kJ/mol", "methods_and_checks": ["Single points in def2-TZVPD in PySCF, on ωB97X-D3(BJ) structures (or in a few cases ωB97X-V's) that the learned potential OrbMol-v2 proposed, with harmonic thermal terms. Each is one reaction of free molecules in the gas, which was listed by rule, and the pair may react faster in another way. Against measurements on small molecules, ωB97M-V missed three of our five marks. Its reaction enthalpies are off by 7 kJ/mol on average (8%) in 27 cases with no transition metal, which passed, and by 20 (24%) in 14 with one, which missed. Its 16 rates of abstraction are off threefold on average, which passed. Its 12 other rates are off twentyfold, and their changes between like cases by 106%, which missed. The worst are its only two of transition metals: Ti(NMe2)4 with NH3 is ten million times too slow, for no known reason, and Fe(CO)4 with H2, which changes spin, 20,000 times too fast. Its 20 activation energies are off by 7 kJ/mol (42%), which missed. In that order CCSD(T), which lacks that Ti case, is off by 6%, 16%, elevenfold, eightfold and 21%. Four more cases have no calculated rate. Nearly all the rates are of silanes and germanes, and none is of Mo, W, Ru, Rh or Ir, nor of an exchange between centres, a silylation, an addition to an oxo or a transfer of O."], "members": [{"member": "BBr2F + HF → BBrF2 + HBr", "ωB97M-V": 41.3, "PW6B95-D3(BJ)": 43.2, "PBE0-D3(BJ)": 37.0, "r²SCAN-D4": 27.3}, {"member": "BBrF2 + HF → BF3 + HBr", "ωB97M-V": 34.5, "PW6B95-D3(BJ)": 34.5, "PBE0-D3(BJ)": 28.9, "r²SCAN-D4": 17.9}, {"member": "MoO2BrF + HF → MoO2F2 + HBr", "ωB97M-V": 41.3, "PW6B95-D3(BJ)": 46.4, "PBE0-D3(BJ)": 41.7, "r²SCAN-D4": 25.9}, {"member": "SiBr2F2 + HF → SiBrF3 + HBr", "ωB97M-V": 100.7, "PW6B95-D3(BJ)": 100.8, "PBE0-D3(BJ)": 98.3, "r²SCAN-D4": 88.1}, {"member": "SiBr3F + HF → SiBr2F2 + HBr", "ωB97M-V": 104.6, "PW6B95-D3(BJ)": 104.5, "PBE0-D3(BJ)": 102.3, "r²SCAN-D4": 93.3}, {"member": "TaBr2F3 + HF → TaBrF4 + HBr", "note": "Its own record has doubts.", "ωB97M-V": -15.9, "PW6B95-D3(BJ)": -8.4, "PBE0-D3(BJ)": -12.9, "r²SCAN-D4": -28.1}, {"member": "TaBr3F2 + HF → TaBr2F3 + HBr", "ωB97M-V": -9.7, "PW6B95-D3(BJ)": -3.2, "PBE0-D3(BJ)": -7.7, "r²SCAN-D4": -22.2}, {"member": "TaBr4F + HF → TaBr3F2 + HBr", "ωB97M-V": -7.7, "PW6B95-D3(BJ)": -1.7, "PBE0-D3(BJ)": -5.0, "r²SCAN-D4": -19.6}, {"member": "TiBr3F + HF → TiBr2F2 + HBr", "ωB97M-V": 28.0, "PW6B95-D3(BJ)": 31.5, "PBE0-D3(BJ)": 26.0, "r²SCAN-D4": 13.3}, {"member": "WBr2F3 + HF → WBrF4 + HBr", "note": "Its own record has doubts.", "ωB97M-V": -20.8, "PW6B95-D3(BJ)": -13.6, "PBE0-D3(BJ)": -16.8, "r²SCAN-D4": -32.6}, {"member": "WBr3F2 + HF → WBr2F3 + HBr", "note": "Its own record has doubts.", "ωB97M-V": -21.6, "PW6B95-D3(BJ)": -13.6, "PBE0-D3(BJ)": -16.2, "r²SCAN-D4": -32.3}, {"member": "WBr4F + HF → WBr3F2 + HBr", "note": "Its own record has doubts.", "ωB97M-V": 4.8, "PW6B95-D3(BJ)": 10.3, "PBE0-D3(BJ)": 8.8, "r²SCAN-D4": -7.7}], "agreement": {"margin": 4.0, "all methods": {"on_each_member's_sign": {"agree": 9, "disagree": 1, "too_close_to_tell": 2}, "on_each_pair's_order": {"agree": 59, "disagree": 0, "too_close_to_tell": 7}}, "PW6B95-D3(BJ) against ωB97M-V": {"on_each_member's_sign": {"agree": 10, "disagree": 0, "too_close_to_tell": 2}, "on_each_pair's_order": {"agree": 61, "disagree": 0, "too_close_to_tell": 5}, "mean_difference": 4.27, "mean_absolute_difference_as_percent_of_the_mean_size": 11.9, "mean_absolute_difference_in_changes_between_members_as_percent_of_their_mean_size": 7.2}, "PBE0-D3(BJ) against ωB97M-V": {"on_each_member's_sign": {"agree": 12, "disagree": 0}, "on_each_pair's_order": {"agree": 59, "disagree": 0, "too_close_to_tell": 7}, "mean_difference": 0.408, "mean_absolute_difference_as_percent_of_the_mean_size": 8.8, "mean_absolute_difference_in_changes_between_members_as_percent_of_their_mean_size": 8.6}, "r²SCAN-D4 against ωB97M-V": {"on_each_member's_sign": {"agree": 11, "disagree": 1}, "on_each_pair's_order": {"agree": 62, "disagree": 0, "too_close_to_tell": 4}, "mean_difference": -13.0, "mean_absolute_difference_as_percent_of_the_mean_size": 36.2, "mean_absolute_difference_in_changes_between_members_as_percent_of_their_mean_size": 4.1}}}]}